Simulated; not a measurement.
{"material": "amorphous Ge₉Sb₉Te₅₀.₈Se₃₁.₂", "family": "chalcogenide glasses", "design": {"Ge": 9, "As": 0, "Sb": 9, "Si": 0, "Ga": 0, "chalcogens": {"Te": 62, "Se": 38}}, "nominal_atomic_percent": {"Ge": 9, "Sb": 9, "Te": 50.84, "Se": 31.16}, "method": "One small cell of this glass, which a learned potential quenched from the melt. r²SCAN-D3 in the DFT code relaxed the atoms without spin, in a cell whose volume the potential had set, and HSE06 was run on the result. A gap lies between a cell's highest filled and lowest empty levels at Γ. The gap without tail states leaves about four orbitals per hundred atoms out of each band. The formation energy is from the elements' crystals, with no correction. The quench is many orders of magnitude faster than any real melt's, and the glass has no hydrogen or pores, so a deposited film may be denser or lighter. This composition may crystallise or unmix when it is really melted. In tests r²SCAN-D3 lowered the potential's resting cells by 20 to 75 meV/atom, so the potential's structures are approximate.", "check_against_measurements": "None of these values has been checked against measurements.", "atoms_in_the_cell": {"Ge": 7, "Sb": 8, "Se": 25, "Te": 41}, "shows_crystalline_order": false, "formation_energy_ev_per_atom": -0.007, "r2scan_gap_ev": 0.482, "r2scan_gap_without_tail_states_ev": 1.095, "hse06_gap_ev": 0.728, "hse06_gap_without_tail_states_ev": 1.487, "relaxation": {"converged": true, "steps": 30, "energy_change_ev": -3.175, "largest_force_left_ev_per_angstrom": 0.05}, "structure_from_the_learned_potential": {"cubic_cell_side_angstrom": 14.052, "positions_angstrom": {"Ge": [[7.171, 8.641, 13.669], [2.686, 6.24, 4.13], [1.195, 0.309, 13.36], [11.768, 13.705, 0.029], [12.809, 4.486, 8.371], [2.457, 2.597, 4.695], [13.132, 2.949, 5.709]], "Sb": [[12.069, 12.104, 9.558], [8.542, 5.052, 8.71], [9.676, 1.579, 7.277], [4.274, 10.021, 12.699], [5.555, 6.213, 1.861], [2.145, 3.142, 10.616], [7.411, 3.252, 3.072], [3.098, 13.557, 2.538]], "Se": [[6.93, 10.205, 7.017], [1.325, 13.142, 4.423], [5.245, 7.521, 12.794], [6.437, 10.881, 13.864], [13.839, 12.249, 7.628], [11.361, 5.606, 13.646], [12.202, 5.102, 6.156], [2.911, 13.655, 10.133], [1.401, 2.395, 0.443], [0.595, 7.372, 4.344], [2.985, 4.602, 5.881], [0.327, 2.963, 3.681], [2.902, 5.354, 1.981], [6.272, 5.281, 4.18], [6.606, 4.043, 0.738], [0.215, 2.67, 7.806], [4.192, 1.782, 3.285], [13.935, 12.945, 0.719], [7.886, 7.763, 1.666], [11.535, 1.232, 5.468], [10.078, 11.84, 7.859], [8.719, 3.824, 6.418], [11.973, 1.532, 12.602], [4.433, 7.902, 4.415], [11.403, 7.993, 2.493]], "Te": [[12.484, 9.365, 10.194], [8.841, 13.643, 11.405], [9.049, 8.431, 11.878], [7.657, 1.547, 13.278], [12.985, 9.568, 12.922], [1.191, 7.979, 13.273], [0.183, 6.379, 9.462], [5.932, 6.153, 7.39], [10.892, 3.522, 9.844], [2.606, 9.663, 0.906], [5.131, 2.277, 7.679], [7.739, 9.188, 4.791], [5.972, 13.738, 7.083], [13.917, 0.632, 11.124], [12.33, 10.383, 2.213], [9.835, 7.545, 5.538], [8.056, 0.13, 5.351], [9.939, 4.551, 3.161], [8.133, 11.594, 9.506], [1.672, 8.42, 7.309], [13.209, 10.201, 6.275], [13.484, 6.516, 2.204], [5.953, 4.593, 11.273], [9.123, 5.719, 12.372], [4.002, 11.621, 8.965], [3.465, 3.132, 13.122], [0.133, 4.798, 11.734], [3.809, 5.381, 9.698], [3.537, 13.366, 12.619], [10.92, 3.383, 0.881], [5.799, 8.555, 8.654], [11.387, 11.516, 4.565], [10.412, 0.266, 2.219], [9.883, 7.544, 8.284], [10.423, 11.825, 12.836], [6.612, 2.128, 10.055], [2.092, 9.725, 9.718], [2.28, 0.513, 6.301], [5.062, 11.802, 3.574], [3.306, 10.13, 5.04], [7.771, 13.962, 1.455]]}}, "structure_relaxed_by_dft": {"cubic_cell_side_angstrom": 14.052, "positions_angstrom": {"Ge": [[6.397, 8.61, 13.543], [2.692, 6.467, 4.174], [1.179, 0.256, 13.44], [11.665, 13.569, 13.987], [12.712, 4.31, 8.533], [2.487, 2.732, 4.704], [13.133, 2.809, 5.868]], "Sb": [[12.019, 12.323, 9.363], [8.707, 5.03, 8.275], [9.586, 1.31, 7.072], [3.255, 9.991, 13.13], [5.358, 5.732, 1.362], [2.314, 3.178, 10.764], [7.744, 3.084, 2.852], [3.144, 13.681, 2.542]], "Se": [[7.111, 10.165, 6.509], [1.719, 13.242, 4.67], [4.362, 7.499, 12.952], [5.901, 10.858, 13.132], [13.945, 12.543, 7.618], [11.358, 6.007, 13.363], [12.181, 4.926, 6.299], [3.21, 13.63, 10.338], [1.449, 2.45, 0.296], [0.592, 7.525, 4.576], [2.981, 4.731, 5.832], [0.288, 2.759, 3.795], [2.763, 5.861, 1.93], [6.099, 4.888, 3.72], [7.707, 3.629, 0.317], [0.216, 2.531, 7.978], [4.117, 1.992, 3.141], [13.826, 13.042, 0.868], [6.72, 7.937, 1.734], [11.629, 1.041, 5.451], [10.192, 12.008, 7.532], [8.521, 3.551, 6.181], [12.028, 1.319, 12.476], [4.456, 7.941, 4.823], [11.542, 7.918, 2.419]], "Te": [[12.629, 9.563, 9.736], [8.689, 13.439, 11.092], [8.476, 8.456, 12.021], [7.292, 1.28, 13.278], [12.822, 9.8, 12.574], [0.757, 8.179, 13.479], [13.782, 6.18, 9.97], [6.329, 6.22, 7.112], [10.733, 3.133, 9.659], [2.878, 10.204, 1.984], [5.061, 2.395, 7.925], [8.08, 8.695, 4.803], [6.426, 13.981, 7.942], [13.984, 0.292, 11.168], [12.869, 10.104, 2.154], [10.603, 7.928, 5.817], [7.584, 13.953, 5.466], [10.156, 4.569, 3.201], [8.427, 11.347, 9.26], [1.711, 8.348, 7.573], [13.34, 10.466, 6.255], [13.299, 6.092, 2.883], [5.656, 5.211, 11.269], [9.364, 5.876, 11.749], [4.121, 11.496, 9.212], [3.675, 3.292, 13.229], [0.075, 4.372, 12.0], [3.448, 5.506, 9.655], [3.55, 13.335, 12.906], [11.369, 3.971, 0.819], [6.134, 8.514, 8.471], [11.746, 11.547, 4.204], [10.351, 0.344, 2.051], [10.338, 7.684, 8.491], [10.149, 11.762, 12.787], [6.968, 3.079, 9.884], [2.384, 9.607, 10.119], [2.566, 0.795, 6.479], [5.027, 11.593, 2.962], [2.953, 9.831, 5.639], [7.841, 13.621, 1.301]]}}, "run_times": ["a learned potential's quench at 0.5 K/ps in LAMMPS, 4 melts to a run, 4 runs (398 to 401 atoms): 5,996 to 6,109 s each on 4 vCPUs (AMD EPYC).", "a learned potential's quench of 6 small cells in LAMMPS (81 atoms): 215 s on 4 vCPUs (AMD EPYC).", "r²SCAN-D3 relaxation, 6 runs (78 to 81 atoms): 276 to 1,101 s each on 16 vCPUs (AMD EPYC).", "r²SCAN-D3 single point, 6 runs (78 to 81 atoms): 10 to 29 s each on 16 vCPUs (AMD EPYC, Intel Xeon).", "HSE06 single point, 6 runs (78 to 81 atoms): 33 to 75 s each on 16 vCPUs (AMD EPYC, Intel Xeon)."]}